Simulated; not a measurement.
{"film": "amorphous In–Ga oxide (In:Ga = 2:1)", "defect": "an oxygen vacancy", "series": "Oxygen vacancies in amorphous In–Ga oxide (In:Ga = 2:1), from site to site", "method": "Plane-wave PAW DFT in our DFT code, at the one k-point (¼, ¼, ¼) and at the film's own fixed lattice. r²SCAN found the structures, with the middle of a smooth cutoff at 330 eV in the searches and then at 540 eV. HSE06, DD-PBE0 and HISS are single points at those structures, at 510 eV. DD-PBE0 has 1/ε∞ = 0.259 of exact exchange, by the film's calculated ε∞, and HISS is a double range-separated hybrid. An even number of electrons was relaxed without spin, and then tested for a lower magnetic state in r²SCAN, but in the hybrids only at saddles with a narrow gap. \"HSE06, relaxed\" is no single point, but has each structure converged again in HSE06. At each charge DFT relaxed starting structures about the site, and for a full shell that stayed there a learned potential proposed more. The lowest form at the site was taken, which needn't be the lowest in the cell. Where hops were searched, it then settled, step by step, into any lower minimum that it reaches with its electrons kept, either over less than 0.2 eV or, if that minimum is no hop away, by a way no higher than its lowest hop. Values are for the settled form unless they say otherwise. A vacancy lies at that O site of the perfect film which is left over when all O are matched to those by the least movement, so it can move while trapped electrons stay on some of the same metals. An ionised one often settles at another site, and its main level then includes that move. Annealing, which wasn't done, would let an ionised one find lower sites and the glass close up further about it, and so raise its levels. A hop moves an O or H by over 1.5 Å to another site, or changes what an H is bonded to. It keeps any trapped electrons at every minimum and saddle on its way, and in r²SCAN has a barrier back of at least 0.15 eV. Its barrier is r²SCAN's highest saddle over the start, with no zero-point energy or correction for images. Where it has several, those within 0.1 eV of that one were tested too, and some lower ones, as where its prefactor is large. Its rate adds the waiting time over any of them that lengthens the wait by a quarter or more in some method. An untested one may still be the slowest. A rate is along that one way, and counts no time in any minimum but the start. A hop's end may fall further. A single hop may be undone, so these aren't the activation energies of diffusion. Climbing-image nudged elastic bands (NEBs) ran towards the likeliest neighbouring minima. A saddle was sought at each hump, and any that converged was relaxed down both sides, until saddles, or NEBs with no hump, joined the two ends, or a few rounds had run. The lowest hops found are given, with each sort of end in turn. Rates are from harmonic transition-state theory with quantum modes and no thermal expansion, times Skodje and Truhlar's tunnelling factor for a parabolic barrier. A prefactor is one saddle's rate divided by exp(−barrier/kT), so it includes the zero-point energy, which the barrier leaves out. Every method's rate has r²SCAN's prefactor, in which any other mode within 15 cm⁻¹ of zero counts as 15. The modes are the whole cell's, at the lower cutoff. Structures and charges are r²SCAN's. In, Ga and Zn count as bonded to O within 2.65, 2.35 and 2.5 Å, and to H within 2.45, 2.2 and 2.25. A bond to O is broken or made if it passes that by 0.15 Å on both sides. Coordinates are in Å from the O, the vacant site, the H or the middle of two H.", "film's_making": "The film is modelled by 8 cubic, periodic and stoichiometric cells of 180 atoms, with no surface and no hydrogen of their own. A learned potential cooled each from a melt, at 10 K/ps from 1,900 to 700 K, at no pressure. r²SCAN relaxed the cells to zero pressure, though a cube keeps a shear stress of about 1 GPa, and aged them: it put a vacancy (neutral, and +2) or a proton at each O, or a hydride beside each metal atom, relaxed, undid that and relaxed again, and kept any form that was over 0.04 eV lower with no O–O or metal–metal bond. A wider search can still find lower ones. A sputtered or ALD film isn't made so, and its structure may differ.", "known_errors": "At 34 sites r²SCAN's search was repeated with twice the effort and another seed. Of their 50 lowest barriers, 37 stayed within 0.05 eV. The rest moved by a median of 24%, and three several-fold, mostly as the defect began in another form. At the full cutoff and with opposite finite differences, 12 hops' r²SCAN prefactors moved by 0.08 of a decade (root mean square; 20%), but the harmonic approximation itself wasn't tested. Converged again in cells eight times as large, in r²SCAN at the lower cutoff, 61 barriers moved by 0.10 eV (root mean square; 12% of their mean), and most where the defect rearranges the film widely. Nine more had saddles whose filled level lay over r²SCAN's conduction edge or within 0.3 eV of it, and at least four of those ionised. Even with their electrons kept at the defect, the nine fell by 25% on average (17% in HSE06 at those structures), and two by over 75%. At the same structures, 31 r²SCAN barriers differed in VASP by 0.05 eV (root mean square; 6%). Against the RPA at the same structures, 36 barriers of defects with H were on average 12% lower in r²SCAN, and 7 to 8% in HSE06 and DD-PBE0, while HISS's scattered by 12%. For 24 of bare vacancies, the root mean square difference was 5% in HSE06 and DD-PBE0, 10% in r²SCAN and 14% in HISS. ", "lab_check": "We found no measured barrier or rate that is known to be this defect's, so these values are unchecked. Models of films' anneals and transistors' drift that were built on like calculations have missed their tests against measurements.", "cell": {"atoms": "In48 Ga24 O108", "side_Å": 13.28, "film's_density_g/cm³": 6.44}, "site": "cell 6, site 120 (In2Ga), an O that was chosen at random, apart from its cell's others", "charges": [{"charge": "+2", "start": {"vacant_O_site_in_the_perfect_film": {"its_metals_(and_how_many_O_each_has)": "Ga at 1.88 Å (5 O), In at 2.11 Å (5 O), In at 2.15 Å (6 O)", "Bader_charge_e": -1.28, "electron's_potential_energy_over_the_mean_at_O_eV": 0.12}}, "search": "12 relaxations at neighbouring places, 19 NEBs and 27 saddles", "hops": [{"hop": "the vacancy moves", "saddles_on_the_way": 1, "film's_change": {"furthest_move": "O by 1.89 Å", "move_over_0.5_Å": "3 O", "bonds_broken": "1 In–O", "bonds_made": "2 In–O"}, "saddle": {"its_unstable_mode_moves_most": "O", "moving_O's_metals": "Ga at 1.78 Å (4 O), In at 2.02 Å (4 O)", "atoms_within_3.5_Å_of_the_moving_O_xyz": "O 0.00 0.00 0.00; Ga -0.90 -1.52 0.24; In 0.82 1.79 0.46; O -0.11 0.06 -2.96; O -2.46 -1.17 1.17; O -0.94 -2.51 -1.33; O -0.12 -2.48 1.67; O 1.32 2.63 -1.29; In 1.77 -1.50 2.29; O -0.40 2.67 1.84; In -1.79 1.08 -2.59; O 0.85 0.14 3.23; O 2.56 1.78 1.55; In 0.48 -1.90 -2.89", "imaginary_wavenumber_cm⁻¹": 114}, "end": {"metals_about_the_emptied_site": "In3Ga"}, "end_over_the_start_eV": {"r²SCAN": 0.02, "HSE06": 0.06, "DD-PBE0": 0.07, "HISS": 0.16, "HSE06, relaxed": 0.05}, "barrier_eV": {"r²SCAN": 0.34, "HSE06": 0.31, "DD-PBE0": 0.31, "HISS": 0.28, "HSE06, relaxed": 0.32}, "barrier's_range_across_methods": {"eV": 0.06, "percent_of_their_mean": 20}, "zero-point_change_eV": 0.0, "rates": {"100 °C": {"prefactor_THz": 2.4, "log10_of_the_rate_per_second": {"r²SCAN": 7.8, "HSE06": 8.3, "DD-PBE0": 8.3, "HISS": 8.7, "HSE06, relaxed": 8.0}, "range_in_decades": 0.8}, "250 °C": {"prefactor_THz": 2.6, "log10_of_the_rate_per_second": {"r²SCAN": 9.2, "HSE06": 9.5, "DD-PBE0": 9.5, "HISS": 9.8, "HSE06, relaxed": 9.3}, "range_in_decades": 0.6}, "400 °C": {"prefactor_THz": 2.7, "log10_of_the_rate_per_second": {"r²SCAN": 9.9, "HSE06": 10.1, "DD-PBE0": 10.1, "HISS": 10.4, "HSE06, relaxed": 10.0}, "range_in_decades": 0.5}}}, {"hop": "the vacancy moves", "saddles_on_the_way": 1, "film's_change": {"furthest_move": "O by 2.76 Å", "move_over_0.5_Å": "5 O", "bonds_broken": "4 In–O and 1 Ga–O", "bonds_made": "5 In–O and 1 Ga–O"}, "saddle": {"its_unstable_mode_moves_most": "O", "moving_O's_metals": "In at 2.07 Å (5 O), In at 2.08 Å (5 O), In at 2.25 Å (5 O)", "atoms_within_3.5_Å_of_the_moving_O_xyz": "O 0.00 0.00 0.00; In -1.65 0.93 0.84; In 1.06 -1.77 -0.26; In 0.02 1.36 -1.80; O -1.11 2.48 -0.49; O 1.94 1.69 -1.01; O 2.06 -1.32 1.54; O -0.77 -2.64 -1.00; In 0.97 -0.13 2.76; O -2.36 -0.93 1.65; O -1.70 0.23 -2.62; Ga -1.80 -1.62 -2.22; O 1.21 1.89 2.57; O 2.67 -1.44 -1.55", "imaginary_wavenumber_cm⁻¹": 68}, "end": {"metals_about_the_emptied_site": "In3"}, "end_over_the_start_eV": {"r²SCAN": -0.67, "HSE06": -0.7, "DD-PBE0": -0.69, "HISS": -0.66, "HSE06, relaxed": -0.69}, "barrier_eV": {"r²SCAN": 0.38, "HSE06": 0.41, "DD-PBE0": 0.41, "HISS": 0.44, "HSE06, relaxed": 0.35}, "barrier's_range_across_methods": {"eV": 0.08, "percent_of_their_mean": 21}, "zero-point_change_eV": -0.02, "rates": {"100 °C": {"prefactor_THz": 13.0, "log10_of_the_rate_per_second": {"r²SCAN": 8.0, "HSE06": 7.6, "DD-PBE0": 7.5, "HISS": 7.2, "HSE06, relaxed": 8.3}, "range_in_decades": 1.1}, "250 °C": {"prefactor_THz": 12.0, "log10_of_the_rate_per_second": {"r²SCAN": 9.4, "HSE06": 9.2, "DD-PBE0": 9.1, "HISS": 8.9, "HSE06, relaxed": 9.7}, "range_in_decades": 0.8}, "400 °C": {"prefactor_THz": 12.0, "log10_of_the_rate_per_second": {"r²SCAN": 10.3, "HSE06": 10.0, "DD-PBE0": 10.0, "HISS": 9.8, "HSE06, relaxed": 10.4}, "range_in_decades": 0.6}}}, {"hop": "the vacancy moves", "saddles_on_the_way": 1, "film's_change": {"furthest_move": "O by 1.91 Å", "move_over_0.5_Å": "2 O", "bonds_broken": "1 In–O", "bonds_made": "2 In–O"}, "saddle": {"its_unstable_mode_moves_most": "O", "moving_O's_metals": "Ga at 1.79 Å (4 O), In at 2.03 Å (5 O)", "atoms_within_3.5_Å_of_the_moving_O_xyz": "O 0.00 0.00 0.00; Ga -1.61 0.34 -0.69; In 1.34 0.16 1.51; O -1.64 -0.82 -2.15; O -1.81 2.23 -0.99; O -3.02 0.10 0.48; O 0.27 1.64 2.58; O 1.40 -1.97 2.00; O 3.12 0.40 0.44; In 0.03 -3.09 0.84; In 0.07 3.19 -0.34", "imaginary_wavenumber_cm⁻¹": 150}, "end": {"metals_about_the_emptied_site": "In3Ga"}, "end_over_the_start_eV": {"r²SCAN": 0.03, "HSE06": 0.03, "DD-PBE0": 0.03, "HISS": 0.04, "HSE06, relaxed": 0.05}, "barrier_eV": {"r²SCAN": 0.62, "HSE06": 0.63, "DD-PBE0": 0.63, "HISS": 0.64, "HSE06, relaxed": 0.65}, "barrier's_range_across_methods": {"eV": 0.03, "percent_of_their_mean": 5}, "zero-point_change_eV": 0.0, "rates": {"100 °C": {"prefactor_THz": 1.6, "log10_of_the_rate_per_second": {"r²SCAN": 3.9, "HSE06": 3.7, "DD-PBE0": 3.6, "HISS": 3.5, "HSE06, relaxed": 3.4}, "range_in_decades": 0.4}, "250 °C": {"prefactor_THz": 1.6, "log10_of_the_rate_per_second": {"r²SCAN": 6.3, "HSE06": 6.1, "DD-PBE0": 6.1, "HISS": 6.0, "HSE06, relaxed": 6.0}, "range_in_decades": 0.3}, "400 °C": {"prefactor_THz": 1.6, "log10_of_the_rate_per_second": {"r²SCAN": 7.6, "HSE06": 7.5, "DD-PBE0": 7.5, "HISS": 7.4, "HSE06, relaxed": 7.4}, "range_in_decades": 0.2}}}]}, {"charge": "0", "start": {"vacant_O_site_in_the_perfect_film": {"its_metals_(and_how_many_O_each_has)": "Ga at 1.88 Å (5 O), In at 2.11 Å (5 O), In at 2.15 Å (6 O)", "Bader_charge_e": -1.28, "electron's_potential_energy_over_the_mean_at_O_eV": 0.12}, "trapped_electrons": {"of_the_highest_filled_level": "In with 4 O has 18% (and gains 0.53 e), In with 5 O has 13% (and gains 0.38 e)", "closest_of_those_metals": "In–In at 3.31 Å, against 3.64 in the perfect film"}}, "search": "13 relaxations at neighbouring places, 13 NEBs and 18 saddles", "ionising": "It can give electrons to the conduction band. In r²SCAN the lowest such way found has its top 0.04 eV over the start. That is only an upper bound, and has no rate, since the band lies well over its true edge at this k-point.", "hops": "None with a converged saddle and its electrons trapped all the way was found within about 3.5 eV, which doesn't show that there is none."}], "note_on_the_runs": "A run of rough relaxations has up to four, with the time of all and the steps of the longest.", "run_times": ["rough r²SCAN relaxations of a search, in our DFT code, 7 runs (179 atoms): 55 to 442 s each on 8 vCPUs (AMD EPYC).", "rough r²SCAN bands, with their saddles and descents, in our DFT code, 32 runs (179 atoms): 252 to 2,118 s each on 8 vCPUs (AMD EPYC, Intel Xeon).", "r²SCAN saddle search and single point, in our DFT code, 4 runs (179 atoms): 208 to 468 s each on 8 vCPUs (AMD EPYC).", "single points in HSE06, DD-PBE0, HISS, with the search for lower states, in our DFT code, 6 runs (179 atoms): 37 to 50 s each on one H200.", "HSE06 saddle search and single point, in our DFT code, 3 runs (179 atoms): 28 to 57 s each on one H200.", "r²SCAN relaxation and single point, in our DFT code, 3 runs (179 atoms): 195 to 314 s each on 8 vCPUs (AMD EPYC, Intel Xeon).", "HSE06 relaxation and single point, in our DFT code, 3 runs (179 atoms): 21 to 25 s each on one H200.", "the whole cell's rough r²SCAN force constants, by finite differences, in our DFT code, 4 runs (179 atoms): 181 to 226 s each on one H200."]}